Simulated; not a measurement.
{"series": "Pairs of a vacancy of O with a defect on a site of Al in rhombohedral LaAlO3, at the charge +1", "what_changes": "the partner", "about": "These values are gathered from the members' own records, and the series may have further members that aren't given here. A pair of members is compared in the methods that have both. The methods disagree on it if two put it in opposite orders, each by more than any stated margin, and it's otherwise too close to tell if one is within that margin. Signs are counted likewise. A percentage is null where the mean size is within the margin. Agreement between methods doesn't show that they're right.", "quantities": [{"quantity": "the relaxation volume with the Fermi level tied to the conduction band's edge, in Å³", "methods_and_checks": ["Plane-wave PAW DFT, from supercells' stresses, with each method on its own lattice. Against measurements, and as a share of their mean size, HSE06 missed the volumes of 12 dopants in Si, Ge, GaAs and diamond by 20% on average, the pressure shifts of 16 levels in Si, Ge, GaAs and InP by 19%, and the traceless dipoles of 6 defects in Si and diamond by 26%, with every clear sign right. Most of those levels' shifts are largely the band's own. No other host was checked, and so no oxide or nitride."], "members": [{"member": "Hf on a site of Al", "HSE06": 11.1, "DD-r²SCAN": 11.1, "r²SCAN": 11.3}, {"member": "Mg on a site of Al", "HSE06": 3.4, "DD-r²SCAN": 3.2, "r²SCAN": 3.7}, {"member": "Si on a site of Al", "HSE06": -6.4, "DD-r²SCAN": -6.2, "r²SCAN": -5.7}], "agreement": {"margin": 0.7, "all methods": {"on_each_member's_sign": {"agree": 3, "disagree": 0}, "on_each_pair's_order": {"agree": 3, "disagree": 0}}, "DD-r²SCAN against HSE06": {"on_each_member's_sign": {"agree": 3, "disagree": 0}, "on_each_pair's_order": {"agree": 3, "disagree": 0}, "mean_difference": 0.0, "mean_absolute_difference_as_percent_of_the_mean_size": 1.9, "mean_absolute_difference_in_changes_between_members_as_percent_of_their_mean_size": 2.3}, "r²SCAN against HSE06": {"on_each_member's_sign": {"agree": 3, "disagree": 0}, "on_each_pair's_order": {"agree": 3, "disagree": 0}, "mean_difference": 0.4, "mean_absolute_difference_as_percent_of_the_mean_size": 5.7, "mean_absolute_difference_in_changes_between_members_as_percent_of_their_mean_size": 2.9}}}]}